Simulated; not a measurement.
{"series": "Ordered monolayers: R = dodecyl; bare Nb(110); 5.21 molecules per nm²", "what_changes": "the head", "about": "These values are gathered from the members' own records, and the series may have further members that aren't given here. A pair of members is compared in the methods that have both. The methods disagree on it if two put it in opposite orders, each by more than any stated margin, and it's otherwise too close to tell if one is within that margin. Signs are counted likewise. A percentage is null where the mean size is within the margin. Agreement between methods doesn't show that they're right.", "quantities": [{"quantity": "the energy of the equation, per molecule, in eV", "methods_and_checks": ["Plane-wave PAW DFT in VASP 6.6.1, at 0 K with no vibrations. rev-vdW-DF2 relaxed the structures, and r²SCAN+rVV10, optB88-vdW and BEEF-vdW are single points on those. These calculations missed our marks against measured monolayers, as their changes of work function are off by 69 to 87%, mostly too negative, and their energies are unchecked. A second, harder search of 55 random layers found a packing over 0.1 eV lower for 3 of them, by up to 0.3 eV (16%). It moved their changes of work function, which depend strongly on the packing, by about 0.14 eV (12%) on average, and by up to 1.6 eV."], "members": [{"member": "R–COOH → RCOO* + ½ H₂", "note": "A carboxylate has bent over, and binds through its carbon too, with two single C–O bonds. Its dipole is unlike the upright form's.", "rev-vdW-DF2": -3.86, "r²SCAN+rVV10": -4.16, "optB88-vdW": -4.31, "BEEF-vdW": -2.95}, {"member": "R–NH₂ → RNH₂*", "rev-vdW-DF2": -1.8, "r²SCAN+rVV10": -1.87, "optB88-vdW": -2.23, "BEEF-vdW": -1.35}, {"member": "R–PO(OH)₂ → RPO₃H* + ½ H₂", "rev-vdW-DF2": -3.94, "r²SCAN+rVV10": -4.2, "optB88-vdW": -4.5, "BEEF-vdW": -3.17}, {"member": "R–SH → RS* + ½ H₂", "rev-vdW-DF2": -3.48, "r²SCAN+rVV10": -3.71, "optB88-vdW": -3.84, "BEEF-vdW": -2.98}], "agreement": {"margin": 0.1, "all methods": {"on_each_member's_sign": {"agree": 4, "disagree": 0}, "on_each_pair's_order": {"agree": 4, "disagree": 0, "too_close_to_tell": 2}}, "r²SCAN+rVV10 against rev-vdW-DF2": {"on_each_member's_sign": {"agree": 4, "disagree": 0}, "on_each_pair's_order": {"agree": 5, "disagree": 0, "too_close_to_tell": 1}, "mean_difference": -0.215, "mean_absolute_difference_as_percent_of_the_mean_size": 6.6, "mean_absolute_difference_in_changes_between_members_as_percent_of_their_mean_size": 10.6}, "optB88-vdW against rev-vdW-DF2": {"on_each_member's_sign": {"agree": 4, "disagree": 0}, "on_each_pair's_order": {"agree": 5, "disagree": 0, "too_close_to_tell": 1}, "mean_difference": -0.45, "mean_absolute_difference_as_percent_of_the_mean_size": 13.8, "mean_absolute_difference_in_changes_between_members_as_percent_of_their_mean_size": 9.1}, "BEEF-vdW against rev-vdW-DF2": {"on_each_member's_sign": {"agree": 4, "disagree": 0}, "on_each_pair's_order": {"agree": 4, "disagree": 0, "too_close_to_tell": 2}, "mean_difference": 0.657, "mean_absolute_difference_as_percent_of_the_mean_size": 20.1, "mean_absolute_difference_in_changes_between_members_as_percent_of_their_mean_size": 24.3}}}, {"quantity": "the change of work function, in eV", "methods_and_checks": ["Plane-wave PAW DFT in VASP 6.6.1, at 0 K with no vibrations. rev-vdW-DF2 relaxed the structures, and r²SCAN+rVV10, optB88-vdW and BEEF-vdW are single points on those. These calculations missed our marks against measured monolayers, as their changes of work function are off by 69 to 87%, mostly too negative, and their energies are unchecked. A second, harder search of 55 random layers found a packing over 0.1 eV lower for 3 of them, by up to 0.3 eV (16%). It moved their changes of work function, which depend strongly on the packing, by about 0.14 eV (12%) on average, and by up to 1.6 eV."], "members": [{"member": "R–COOH → RCOO* + ½ H₂", "note": "A carboxylate has bent over, and binds through its carbon too, with two single C–O bonds. Its dipole is unlike the upright form's.", "rev-vdW-DF2": -1.15, "r²SCAN+rVV10": -1.27, "optB88-vdW": -1.07, "BEEF-vdW": -0.99}, {"member": "R–NH₂ → RNH₂*", "rev-vdW-DF2": -2.79, "r²SCAN+rVV10": -2.98, "optB88-vdW": -2.79, "BEEF-vdW": -2.77}, {"member": "R–PO(OH)₂ → RPO₃H* + ½ H₂", "rev-vdW-DF2": -2.38, "r²SCAN+rVV10": -2.58, "optB88-vdW": -2.35, "BEEF-vdW": -2.27}, {"member": "R–SH → RS* + ½ H₂", "rev-vdW-DF2": -2.29, "r²SCAN+rVV10": -2.46, "optB88-vdW": -2.25, "BEEF-vdW": -2.17}], "agreement": {"margin": 0.3, "all methods": {"on_each_member's_sign": {"agree": 4, "disagree": 0}, "on_each_pair's_order": {"agree": 5, "disagree": 0, "too_close_to_tell": 1}}, "r²SCAN+rVV10 against rev-vdW-DF2": {"on_each_member's_sign": {"agree": 4, "disagree": 0}, "on_each_pair's_order": {"agree": 5, "disagree": 0, "too_close_to_tell": 1}, "mean_difference": -0.17, "mean_absolute_difference_as_percent_of_the_mean_size": 7.9, "mean_absolute_difference_in_changes_between_members_as_percent_of_their_mean_size": 5.2}, "optB88-vdW against rev-vdW-DF2": {"on_each_member's_sign": {"agree": 4, "disagree": 0}, "on_each_pair's_order": {"agree": 5, "disagree": 0, "too_close_to_tell": 1}, "mean_difference": 0.0375, "mean_absolute_difference_as_percent_of_the_mean_size": 1.7, "mean_absolute_difference_in_changes_between_members_as_percent_of_their_mean_size": 5.0}, "BEEF-vdW against rev-vdW-DF2": {"on_each_member's_sign": {"agree": 4, "disagree": 0}, "on_each_pair's_order": {"agree": 5, "disagree": 0, "too_close_to_tell": 1}, "mean_difference": 0.102, "mean_absolute_difference_as_percent_of_the_mean_size": 4.8, "mean_absolute_difference_in_changes_between_members_as_percent_of_their_mean_size": 8.6}}}]}